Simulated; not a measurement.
{"reaction": "NbI5 + SiF2 → Nb(SiF2I)I4", "what": "Insertion in the gas: SiF2 inserts into the Nb–I bond.", "about": "One reaction of two uncharged molecules in the gas. The first is a precursor for atomic layer or chemical vapour deposition, a fragment of one or the product of its earlier exchanges, and the other a co-reactant, etchant, by-product or radical that it may meet. Such reactions run where doses overlap, and are only analogues of those on a surface. The reaction was listed by rule, so the same pair may react faster in another way, and its molecules may never have been made. Each is taken as a monomer, though some, such as BH3 and many of Al's, dimerise. Formulas show which atoms are joined, and no multiple bonds.", "method": {"program": "PySCF 2.15.1, in Gaussian basis sets with density fitting. Elements beyond Kr have scalar-relativistic core potentials, and lighter ones no relativity.", "search": "The learned potential OrbMol-v2 searched each molecule's shapes, conformers and spins. It sought the path from random guesses with the bonds half made, and by drawing the free molecules together, and followed each saddle down on both sides. Isomers of one complex are taken to interconvert freely.", "structures": "The lowest few forms of each molecule and the lowest path's saddles were relaxed in ωB97X-D3(BJ), in def2-TZVP with def2-SVP on C and H. So were that path's intermediates, and the reactants' complex and the deepest one where the potential binds them by over 34 kJ/mol, in one whole spin. That functional also gave the harmonic vibrations (by finite differences), the dipoles, the Mayer bond orders and the Hirshfeld charges, whose free atoms are spherical, spin-restricted Hartree–Fock ones.", "energies": "Single points on those structures in def2-TZVPD, with no counterpoise correction. ωB97M-V is the main method, and each molecule has the spin that is lowest in it. Open shells are unrestricted, and so is a singlet saddle, pair's complex or molecule with a partly filled d shell, where ωB97X-D3(BJ) finds that lower. Those states were tested for stability only in that functional, from which the others start. The d⁰ molecules of Cr, Ru and Os were tested too, unless a doubt says otherwise, but are taken as open shells only where all four functionals prefer that by 8 kJ/mol or more, since exact exchange favours it. Other singlet molecules are restricted and untested. r²SCAN has no exact exchange, and usually puts barriers too low. Spin–orbit coupling is left out, but for the levels of free O, OH and halogen atoms, which are from separate first-order PBE0 runs in our DFT code.", "thermal_terms": "Ideal gases at 1 bar, of rigid rotors with unscaled harmonic vibrations, each in one conformer. The entropy of modes under about 100 cm⁻¹ is damped by Grimme's formula. All the methods share these terms.", "rates": "Transition-state theory from the free reactants over each saddle, with Eckart's tunnelling. That is in series with their meeting, as hard spheres 5 Å across, and with the products' parting, by detailed balance with such a meeting (or for a single product, with its falling apart at kT/h). They're forward rates, in the limit of high pressure, with any complex in a steady state. An error of 10 kJ/mol changes one eightfold at 300 °C. The shared entropies' error can be tenfold too, and isn't in the spread."}, "known_errors": ["Against measurements on small molecules, ωB97M-V missed three of our five marks. Its reaction enthalpies are off by 7 kJ/mol on average (8%) in 27 cases with no transition metal, which passed, and by 20 (24%) in 14 with one, which missed. Its 16 rates of abstraction are off threefold on average, which passed. Its 12 other rates are off twentyfold, and their changes between like cases by 106%, which missed. The worst are its only two of transition metals: Ti(NMe2)4 with NH3 is ten million times too slow, for no known reason, and Fe(CO)4 with H2, which changes spin, 20,000 times too fast. Its 20 activation energies are off by 7 kJ/mol (42%), which missed. In that order CCSD(T), which lacks that Ti case, is off by 6%, 16%, elevenfold, eightfold and 21%. Four more cases have no calculated rate. Nearly all the rates are of silanes and germanes, and none is of Mo, W, Ru, Rh or Ir, nor of an exchange between centres, a silylation, an addition to an oxo or a transfer of O.", "In 47 random cases with a rate, most of them small, a separate search from other random starts gave one over ten times higher in 1 (2%), by 300,000 times, and over ten times lower in 2.", "DFT refines only the potential's lowest saddle for a stage, unless that fails. "], "molecules": {"NbI5": {"spin": "singlet", "reacting_bonds": ["Nb–I 2.60 Å, order 1.27"], "charges_e": ["Nb +0.46"], "dipole_D": 0.14, "symmetry_number": 6}, "SiF2": {"spin": "singlet", "dipole_D": 1.09, "symmetry_number": 2}, "Nb(SiF2I)I4": {"spin": "singlet", "reacting_bonds": ["Nb–Si 2.53 Å, order 0.96", "Si–I 2.45 Å, order 0.96"], "charges_e": ["Nb +0.38", "Si +0.27"], "dipole_D": 1.03, "symmetry_number": 1}}, "the_parted_bond_in_the_product": "Nb–I 3.13 Å, order 0.46", "reaction_enthalpy_at_298_K_kJ_mol": {"ωB97M-V": -134.4, "PW6B95-D3(BJ)": -144.1, "PBE0-D3(BJ)": -150.5, "r²SCAN-D4": -142.0, "range": "16.1 kJ/mol, 11% of their mean size", "signs": "agree"}, "of_which_zero_point_kJ_mol": 7.9, "reaction_entropy_at_298_K_J_mol_K": -179.1, "ωB97M-V_reaction_free_energy_at_1_bar_kJ_mol": {"100 °C": -67.0, "200 °C": -48.5, "300 °C": -30.1, "400 °C": -11.7}, "paths": [{"whole_spin": "singlet", "tries": 64, "path": "The lowest found. A lower one may exist.", "stages": [{"no_barrier": "On the potential the free reactants can fall together into the product with no barrier. ωB97X-D3(BJ) single points at 27 places on that approach, from +8 to -179 kJ/mol over those molecules in their lowest spins, show none over 4 kJ/mol, though one between two of them wouldn't show, and that functional and basis tend to bind more than ωB97M-V does."}], "lowest_complexes_found": [{"what": "the reactants' complex", "enthalpy_over_the_free_reactants_at_298_K_kJ_mol": {"ωB97M-V": -30.9, "PW6B95-D3(BJ)": -41.7, "PBE0-D3(BJ)": -35.2, "r²SCAN-D4": -35.5, "range": "10.8 kJ/mol, 30% of their mean size", "signs": "agree"}, "entropy_at_298_K_J_mol_K": -161.7, "parting": ["Nb–I 2.81 Å, order 0.87"], "forming": ["Nb–Si 3.49 Å, order 0.06", "Si–I 2.84 Å, order 0.48"], "other_bonds_between_the_two": ["Nb–F 2.31 Å, order 0.23"], "charge_on_the_first_reactants_atoms_e": 0.13}]}], "rates": {"no_saddle": "The methods enter only by the reaction's free energy, so their agreement says nothing of the rate's error.", "°C": [100, 200, 300, 400], "log10_rate_constant_cm3_per_molecule_and_s": {"hard spheres": [-9.5, -9.5, -9.5, -9.4]}, "ωB97M-V_log10_chance_per_collision": [0.0, 0.0, 0.0, 0.0], "ωB97M-V_limited_at_300_°C_by": "the reactants' meeting, so this is only a ceiling, and the need to line up can make the real rate far lower"}, "doubts": ["A single product has to lose its energy in collisions, so at a reactor's low pressure the rate can be far lower, or the product may fall apart in another way."], "notes_on_the_results": {"doubts": ["In the product an atom bridges the metal and a Si (Si–I 2.45 Å, order 0.96), which its formula doesn't show."]}, "run_times": ["search over shapes, conformers and spins, with the learned potential OrbMol-v2, 3 runs (3 to 9 atoms): 10 to 35 s each on 4 vCPUs (AMD EPYC).", "ωB97X-D3(BJ) relaxations and vibrations, and single points in four functionals, in PySCF (6 atoms): 2,190 s on 8 vCPUs (AMD EPYC).", "ωB97X-D3(BJ) relaxations and vibrations, and single points in four functionals, in PySCF (3 atoms): 40 s on 4 vCPUs (AMD EPYC).", "ωB97X-D3(BJ) relaxations and vibrations, and single points in four functionals, in PySCF (9 atoms): 2,611 s on 16 vCPUs (AMD EPYC).", "search for a reaction's path, with the learned potential OrbMol-v2 (9 atoms): 105 s on 16 vCPUs (Intel Xeon).", "ωB97X-D3(BJ) single points along a path, in PySCF (9 atoms): 1,420 s on 16 vCPUs (Intel Xeon).", "ωB97X-D3(BJ) relaxation of a complex, its vibrations, and single points in four functionals, in PySCF (9 atoms): 1,376 s on 16 vCPUs (AMD EPYC)."]}